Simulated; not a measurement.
{"property": "local vibrational modes of a defect", "host": "4H-SiC", "formula": "SiC", "defect": "S on a site of C paired with a vacancy of C", "symbol": "S_C–v_C", "charge": "+1", "space_group_of_the_host": "P6_3mc", "series": ["Local modes of S on a site of C paired with another defect, in 4H-SiC", "Local modes of S_C–v_C in 4H-SiC, by charge", "Local modes of S_C–v_C(+1) across hosts"], "method": "Every value is calculated by DFT, and not measured, in the plane-wave PAW program VASP 6.6.1, and is in the meta-GGA r²SCAN unless it's under another method's name. The cell has 96 sites, on the lattice of r²SCAN in our DFT code, with one mean-value k-point, a cutoff of 500 eV and the PAW files C_GW_new, S_GW and Si. Its charge has a uniform background, and its forces no correction for that. Each run began with a rough one in PBEsol, from neutral atoms, whose mismatch in charge can set off a BRMIX warning there. The form and spin that it starts from were the lowest at this charge in HSE06, in a search of many sites, shapes and spins in our DFT code, on an earlier build, in which this charge is stable for some Fermi levels. That leaves out states whose carrier spreads into the host's bands. Such a search misses a lower form in about 4% of cases. r²SCAN relaxed that start, and moved the light atom (S#1) by ±0.02 Å along three axes. The other force constants began as the perfect supercell's in r²SCAN, with guessed springs for new bonds. Those that a local mode needs were then calculated, by further moves along it, until at least 95% of it lay along calculated moves. That analysis is by our own code. To compare methods, the screened hybrid HSE06 and the GGAs PBEsol and RPBE were each set to relax the defect in that cell, and to move one light atom there along its stiffest axis. All keep that one lattice. Each method's own would change its values. There is no dispersion term, spin–orbit coupling, temperature or zero-point expansion of the lattice.", "lab_check": "For modes of heavier atoms, r²SCAN passed a check against 45 measured lines in semiconductors, with none in an oxide. It found no mode for one. Its harmonic values of the rest were 2.0% off on average and 9% at worst, and its changes between defects in one host were 8% off, with the right sign in 269 of the 270 that were over 3%. HSE06 was about 2% off, and PBEsol and RPBE 3 to 4% too low. Over both H and heavier atoms, 45 isotope shifts were 4.6% off. Most of the measured lines were read in abstracts, reviews and tables, and no mode in a gap of the host's bands was among them.", "known_error": "In 95 defects in oxides, nitrides and other crystals with wide gaps, a cell of about twice this size changed local modes by 0.5% on average and 2.6% at most, but for one that relaxed otherwise. A 2×2×2 k-mesh changed those of about 120 defects by 0.2% on average and 3% at most. Harder PAW files at 950 eV changed 115 defects' modes by 0.5% on average and 7% at most. Moving every atom changed three defects' by at most 0.2%. A mode near a band's edge can count as local in one cell and not in another, and one can be missed if it's weakly localised, above all in a gap, or if it lies mostly on a displaced neighbour. Under 1,000 cm⁻¹ HSE06's values, which come from its forces, are now and then rough. ", "definitions": "A local mode here lies outside the perfect crystal's phonon bands (over 1% above their top, or in a gap and 2.5% clear of them), and has at least 30% of its kinetic energy on the light atoms and their neighbours. The defect's other atoms may have modes of their own, which are given apart, and only where they were calculated and lie over 2% above the bands. The point group is that of the atoms within about 3 Å of the defect, to 0.05 Å. Modes that it makes degenerate are given as one, at their mean, since the cell's shape and its k-points can split them, and can lower the point group too. Wavenumbers are harmonic unless they're called anharmonic, and are for each element's commonest isotope. Whether a mode shows in infrared absorption or Raman scattering isn't calculated. A light atom's force constants and own wavenumbers are with every other atom held, along its three principal axes, and aren't lines of a spectrum. Its quartiles are those of the wavenumbers among which its kinetic energy along that axis is shared once all atoms move. Inside the host's bands these are rough, since they rest mostly on the perfect crystal's force constants, and are no sharp lines. A small v is a vacancy.", "structure_in_r²SCAN": {"shape": "One S lies on a 4-fold site of C, with 4 Si at 2.15 to 2.41 Å. A 4-fold site of C is empty, 3.00 Å from the S. Of the host's other atoms, these have drawn together: Si–Si from 3.08 to 2.33 Å.", "point_group": "Cs", "atoms_Å": {"S#1": "0.000 0.000 0.000", "Si#2": "1.722 0.984 0.832", "Si#3": "-0.007 -2.009 0.782", "Si#4": "-1.750 0.991 0.801", "Si#5": "0.447 0.266 -2.356"}, "largest_force_left_eV/Å": 0.008}, "electrons_in_r²SCAN": {"net_spin_μB": 1, "least_gap_within_one_spin_at_the_k_point_eV": 1.29, "energies_of_other_net_spins_above_it_unrelaxed_eV": {"3 μB": 1.65}}, "top_of_the_host's_phonon_bands_in_r²SCAN": "956 cm⁻¹, from the force constants of a perfect cell of 160 sites. Those lack the long-range field of the longest longitudinal optical waves, which may lie higher, or in a gap. Without that field a gap among the optical bands can also close, and a mode in it then isn't listed.", "local_modes": "In r²SCAN none was found about S#1, whose motion is shared among the host's own modes, or only weakly localised.", "light_atoms_in_r²SCAN": [{"atom": "S#1", "neighbours_Å": {"Si#2": 2.151, "Si#3": 2.155, "Si#4": 2.165, "Si#5": 2.413}, "principal_axes": [{"axis": "0.12 -0.99 -0.01", "force_constant_eV/Å²": 20.8, "own_wavenumber_cm⁻¹": 421, "quartiles_cm⁻¹": [280, 400, 540]}, {"axis": "0.99 0.12 0.09", "force_constant_eV/Å²": 20.2, "own_wavenumber_cm⁻¹": 414, "quartiles_cm⁻¹": [270, 370, 540]}, {"axis": "-0.09 -0.02 1.00", "force_constant_eV/Å²": 13.7, "own_wavenumber_cm⁻¹": 342, "quartiles_cm⁻¹": [240, 320, 370]}]}], "own_wavenumber_of_S#1_along_its_stiffest_axis": {"by_method_cm⁻¹": {"r²SCAN": 421, "HSE06": 422, "PBEsol": 406, "RPBE": 412}, "methods'_range_as_%_of_their_mean": 4.0}, "bonds_by_method_Å": {"mean from S#1 to Si#2, Si#3 and Si#4": {"r²SCAN": 2.157, "HSE06": 2.157, "PBEsol": 2.165, "RPBE": 2.164}}, "host_crystal": {"primitive_cell_Å": ["3.0779 0.0000 0.0000", "-1.5390 2.6655 0.0000", "0.0000 0.0000 10.0772"], "supercell_matrices": {"96 sites": [[4, 2, 0], [-2, 2, 0], [1, 2, 1]]}}, "run_times": ["r²SCAN relaxation, force constants and local modes, in VASP, in the small cell (95 atoms): 1,064 s on 16 vCPUs (Intel Xeon).", "HSE06 relaxation and displacements, in VASP, in the small cell (95 atoms): 1,152 s on 32 vCPUs (Intel Xeon).", "PBEsol relaxation and displacements, in VASP, in the small cell (95 atoms): 487 s on 16 vCPUs (AMD EPYC).", "RPBE relaxation and displacements, in VASP, in the small cell (95 atoms): 393 s on 16 vCPUs (AMD EPYC).", "r²SCAN single point at another spin, in VASP, in the small cell (95 atoms): 129 s on 16 vCPUs (Intel Xeon)."]}